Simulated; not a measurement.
{"formula": "ZrMnIn5", "space_group": "P4/mmm", "property": "magnetocrystalline anisotropy and orbital moments", "method": {"name": "r²SCAN with spin–orbit coupling, in the projected form, by second variation, summed by tetrahedra", "program": "dft", "known_error": "On 20 ferromagnetic metals in our tests, given their measured structures and orders, it had the measured easy direction for 16 and the anisotropy constant within a factor of two for 10, but another order can reverse its sign. r²SCAN has no unique form for spins that can tilt. On 60 random magnets with small cells, in the DFT code but with smearing, older PAW data and coarser k-meshes, the spin–orbit part in its multicollinear form, which we trust less, differed from the projected form's by a median of 21%, and had the other sign for 6. In the projected form, second variation came within 10% of self-consistent runs for 56 of the 58 of those that had both."}, "notes": ["In the calculated order, spins are opposed in all of the Mn–Mn pairs at 4.53 Å and in none at 6.40 Å. The real crystal's pattern can be another.", "The anisotropy is for 0 K, and includes the dipolar energy. We haven't tested the orbital moments against measurements.", "The remaining notes are on the crystal's structure and ground state.", "r²SCAN can give a metal moments that are too large, or that the real one lacks, and can choose the wrong order."], "values": {"anisotropy_constant_MJ_per_m3": -1.25, "anisotropy_energy_meV_per_magnetic_atom": -1.2, "easy_plane_at_right_angles_to": "c", "direction_is_clear_of_the_k_point_error": true, "orbital_moments_μB": {"spins along c": {"Mn": 0.012}, "spins along a": {"Mn": 0.03}}}, "structure": {"cell": {"a": 4.526, "c": 7.574}, "sites": [["Zr", "1a", 0, 0, 0], ["Mn", "1b", 0, 0, 0.5], ["In", "1c", 0.5, 0.5, 0], ["In", "4i", 0, 0.5, 0.2947]], "relaxed_in": "r²SCAN", "starting_structure": "a guess, made by putting other elements into a known structure and scaling its cell"}, "ground_state": {"method": "r²SCAN", "program": "dft", "energy_above_hull_meV_per_atom": 46, "magnetic_order": "antiferromagnetic"}, "notes_on_the_results": {"notes": ["Spin–orbit coupling is added to the collinear state by second variation. In r²SCAN the spin moments within atomic spheres are Mn ±3.43 μB.", "The spins lie in the plane at right angles to c. Along c they cost 1.21 meV per magnetic atom more, so K = −1.25 MJ/m³, to within about 0.05 from the k-points and how they are summed.", "In meV per magnetic atom, the energy along a less that along c is made of −1.12 from spin–orbit coupling in second variation with smearing, −0.10 from removing the smearing and +0.01 from the dipolar fields between the atoms (without a sample's shape). Half the change in each element's spin–orbit energy is Zr −0.17, Mn −0.16, In −0.83. That splits what two elements cause together equally between them, and would add up to the first part if second order were exact.", "Orbital moments are means over a site's atoms, projected on orthogonalised (Löwdin) atomic orbitals, in second variation, and positive where parallel to the atom's spin.", "The dipolar part is summed over the spin density of the run without spin–orbit coupling. It leaves out each atom's field on itself, taking an atom to be all the points that lie nearest to it. With touching spheres as the atoms, it would be +0.02 meV per magnetic atom, in place of +0.01.", "In its projected form, r²SCAN sees the spin density only along the direction that is being tested, so a tilt of the spins away from that direction has no exchange field.", "The finest k-mesh has 1,176 points. The directions' energies are summed on it by tetrahedra, which have no smearing but converge more slowly with the k-mesh. The density, the spin and orbital moments and the elements' shares have a Gaussian smearing of 0.1 eV. The PAW data and the cutoff, of 528 eV, are the defaults of the DFT code."]}, "run_times": {"this_property": ["r²SCAN single point (14 atoms, 147 k-points, spin-polarised): 20 s on 4 vCPUs (Intel Xeon).", "NumPy and SciPy, dipolar sum over the spin density: 9 s on 4 vCPUs (Intel Xeon).", "r²SCAN single point with force-theorem magnetic anisotropy, continued from the converged state (14 atoms, 147 k-points, 1,176-point k-mesh for the non-self-consistent bands, spin-polarised): 2.9 min on 4 vCPUs (Intel Xeon).", "Together these used 13 vCPU-minutes."]}}